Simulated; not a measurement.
{"title": "Ordered monolayers of R–COOH (R = 1H,1H,2H,2H-perfluorodecyl) on bare Cu(100)", "method": "Plane-wave PAW DFT in VASP 6.6.1, at 0 K with no vibrations. rev-vdW-DF2 relaxed the structures, and r²SCAN+rVV10, optB88-vdW and BEEF-vdW are single points on those. The three vdW-DFs use VASP's recommended PAW datasets at 500 eV, and r²SCAN+rVV10 harder ones at 600 eV. The single points have real-space projectors, a dipole correction and on a metal a finer mesh of k-points than the relaxations. Smearing is Gaussian, of 0.15 eV on a metal and otherwise 0.03, and energies are extrapolated to none. At each density, rigid molecules with extended chains were packed from random starts, the learned potential PET-MAD-S with D3 relaxed and varied the best of those, and DFT relaxed the lowest few. The free molecule is the lowest of up to four conformers, with its chain extended.", "known_errors": "This kind of calculation missed our marks against measured monolayers, each of which was compared at its measured density, or else at the one with the lowest energy per molecule. For 33 layers the change of work function was off by 0.5 to 0.6 eV (69 to 87%, by the functional), mostly too negative, which is about as poor as guessing one value. Only 8 of those were measured from a clean face, and there rev-vdW-DF2 was off by 0.4 eV (56%). The tilts of 22 were off by 23° (109%), mostly too large. The thicknesses of 13 were off by 18%, and the densities of 18 by 19%, both mostly too small. The energies are unchecked. A second, harder search of 55 random layers found a packing over 0.1 eV lower for 3 of them, by up to 0.3 eV (16%). It moved their changes of work function, which depend strongly on the packing, by about 0.14 eV (12%) on average, and by up to 1.6 eV. Finer k-points moved 16 layers' energies by at most 0.02 eV (0.3% on average). The layer is a perfect crystal with at most three molecules in its cell, on a flat face. So small a cell can space the heads unevenly, which overstates a layer's crowding. A real layer has disordered chains, domains and pinholes, and may rebuild the face, as thiolates do on Cu, Ag and Au by binding adatoms. The search started from the stated form of the head, with acidic protons free to move, so another form may be lower. No barrier to forming the layer, or to its falling apart, was calculated. The energies leave out the entropy that a gas loses on binding, and any solvent, so they don't by themselves say which density forms. ", "face": {"name": "bare Cu(100)", "made": "The slab was cut from the bulk crystal, with 4 atomic layers. The lowest 2 are held at the bulk's places. It keeps the lattice constants of r²SCAN+rVV10, and was relaxed again in each layer's own cell."}, "molecule": {"formula": "C₁₁H₅F₁₇O₂", "smiles": "OC(=O)CCC(F)(F)C(F)(F)C(F)(F)C(F)(F)C(F)(F)C(F)(F)C(F)(F)C(F)(F)F", "R": "1H,1H,2H,2H-perfluorodecyl"}, "equation": "R–COOH → RCOO* + ½ H₂", "notation": "* marks what is on the face, and a negative energy is downhill from the clean face and the gas. A tilt is from the face's normal, and the thickness runs from the clean face's highest atom to each molecule's highest, both other than H, and is averaged over the cell's molecules. The change of work function is that of the vacuum level over the face, against that under the slab.", "layers": [{"molecules_per_nm²": 3.16, "area_per_molecule_Å²": 31.7, "molecules_in_the_cell": 1, "k_points": "7×7", "energy_of_the_equation_per_molecule_eV": {"rev-vdW-DF2": -1.43, "r²SCAN+rVV10": -1.87, "optB88-vdW": -1.98, "BEEF-vdW": -1.3}, "energy_per_area_in_rev-vdW-DF2_eV_per_nm²": -4.5, "change_of_work_function_eV": {"rev-vdW-DF2": 0.6, "r²SCAN+rVV10": 0.58, "optB88-vdW": 0.62, "BEEF-vdW": 0.77}, "work_function_of_the_clean_slab_eV": {"rev-vdW-DF2": 4.81, "r²SCAN+rVV10": 4.66, "optB88-vdW": 4.85, "BEEF-vdW": 4.73}, "tilt_of_each_tail_degrees": [31], "thickness_Å": 14.0, "gauche_bonds_within_the_cell's_tails": 1, "each_molecule's_bonds_to_the_face_Å": ["O–Cu 2.01, O–Cu 2.08, O–Cu 2.15"], "packings_relaxed_with_the_potential": 69, "DFT's_other_packings_above_it_eV_per_molecule": [0.16, 0.17]}, {"molecules_per_nm²": 2.63, "area_per_molecule_Å²": 38.0, "molecules_in_the_cell": 1, "k_points": "6×8", "energy_of_the_equation_per_molecule_eV": {"rev-vdW-DF2": -1.54, "r²SCAN+rVV10": -2.01, "optB88-vdW": -2.11, "BEEF-vdW": -1.44}, "energy_per_area_in_rev-vdW-DF2_eV_per_nm²": -4.1, "change_of_work_function_eV": {"rev-vdW-DF2": 0.48, "r²SCAN+rVV10": 0.46, "optB88-vdW": 0.5, "BEEF-vdW": 0.62}, "work_function_of_the_clean_slab_eV": {"rev-vdW-DF2": 4.81, "r²SCAN+rVV10": 4.67, "optB88-vdW": 4.85, "BEEF-vdW": 4.74}, "tilt_of_each_tail_degrees": [51], "thickness_Å": 11.5, "gauche_bonds_within_the_cell's_tails": 0, "each_molecule's_bonds_to_the_face_Å": ["O–Cu 2.01, O–Cu 2.09, O–Cu 2.12"], "packings_relaxed_with_the_potential": 78, "DFT's_other_packings_above_it_eV_per_molecule": [0.01, 0.09]}, {"molecules_per_nm²": 2.25, "area_per_molecule_Å²": 44.4, "molecules_in_the_cell": 1, "k_points": "5×7", "energy_of_the_equation_per_molecule_eV": {"rev-vdW-DF2": -1.53, "r²SCAN+rVV10": -2.02, "optB88-vdW": -2.02, "BEEF-vdW": -1.32}, "energy_per_area_in_rev-vdW-DF2_eV_per_nm²": -3.4, "change_of_work_function_eV": {"rev-vdW-DF2": 0.15, "r²SCAN+rVV10": 0.12, "optB88-vdW": 0.16, "BEEF-vdW": 0.27}, "work_function_of_the_clean_slab_eV": {"rev-vdW-DF2": 4.81, "r²SCAN+rVV10": 4.65, "optB88-vdW": 4.85, "BEEF-vdW": 4.73}, "tilt_of_each_tail_degrees": [55], "thickness_Å": 10.8, "gauche_bonds_within_the_cell's_tails": 0, "each_molecule's_bonds_to_the_face_Å": ["O–Cu 2.03, O–Cu 2.05, O–Cu 2.17"], "packings_relaxed_with_the_potential": 73, "DFT's_other_packings_above_it_eV_per_molecule": [0.05, 0.05]}], "between_the_densities": {"molecules_per_nm²_with_the_lowest_energy_per_molecule": {"rev-vdW-DF2": 2.63, "r²SCAN+rVV10": 2.25, "optB88-vdW": 2.63, "BEEF-vdW": 2.63}, "one_density_is_within_0.05_eV_of_the_lowest_in_every_method": true, "energy_of_each_added_molecule_eV": {"from 2.25 to 2.63 per nm²": {"rev-vdW-DF2": -1.6, "r²SCAN+rVV10": -1.9, "optB88-vdW": -2.6, "BEEF-vdW": -2.2}, "from 2.63 to 3.16 per nm²": {"rev-vdW-DF2": -0.9, "r²SCAN+rVV10": -1.2, "optB88-vdW": -1.4, "BEEF-vdW": -0.6}}, "note": "An added molecule's energy is a small difference between two layers, which magnifies their errors several times."}, "structure_of_one_layer": {"molecules_per_nm²": 3.16, "cell_Å": [[-5.035, 2.518, 0.0], [-2.518, -5.035, 0.0], [0.0, 0.0, 42.0]], "atoms_Å": ["Cu -3.78 -1.26 1.00 held", "Cu -2.52 0.00 2.78 held", "Cu -3.79 -3.81 4.62", "Cu -2.56 -2.54 6.32", "Cu -3.78 1.26 1.00 held", "Cu -5.04 -2.52 2.78 held", "Cu -3.77 -1.22 4.62", "Cu -2.51 0.04 6.49", "Cu -1.26 -1.26 1.00 held", "Cu 0.00 0.00 2.78 held", "Cu -6.30 -1.26 4.62", "Cu -5.07 -0.03 6.45", "Cu -3.78 -3.78 1.00 held", "Cu -2.52 -2.52 2.78 held", "Cu -1.25 -1.25 4.62", "Cu 0.06 0.03 6.49", "Cu -6.29 -1.26 1.00 held", "Cu -5.04 0.00 2.78 held", "Cu -3.78 1.25 4.64", "Cu -5.01 -2.50 6.35", "O -0.15 -1.22 8.13", "C -1.29 -1.20 8.76", "O -2.27 -0.48 8.41", "C -1.45 -2.14 9.93", "C -2.88 -2.13 10.46", "C -3.07 -3.10 11.60", "F -2.11 -2.93 12.57", "F -2.95 -4.41 11.14", "C -4.48 -2.97 12.27", "F -4.62 -1.66 12.65", "F -5.41 -3.24 11.30", "C -4.77 -3.89 13.51", "F -4.75 -5.18 13.06", "F -3.79 -3.73 14.44", "C -6.15 -3.62 14.20", "F -6.20 -2.32 14.62", "F -7.12 -3.81 13.26", "C -6.52 -4.54 15.45", "F -7.87 -4.71 15.42", "F -5.93 -5.77 15.32", "C -6.15 -3.95 16.85", "F -4.87 -3.47 16.82", "F -7.00 -2.91 17.12", "C -6.24 -4.99 18.01", "F -7.38 -5.74 17.87", "F -5.16 -5.82 17.95", "C -6.28 -4.35 19.44", "F -5.28 -3.45 19.58", "F -6.11 -5.33 20.36", "F -7.46 -3.74 19.67", "H -0.72 -1.85 10.71", "H -1.15 -3.15 9.59", "H -3.59 -2.40 9.66", "H -3.15 -1.12 10.81"]}, "run_times": ["rev-vdW-DF2 relaxation of a molecule in VASP, with the learned potential PET-MAD-S choosing the steps, 2 runs (35 atoms): 858 to 1,319 s each on 32 vCPUs (AMD EPYC).", "single points of a molecule in VASP, in rev-vdW-DF2, optB88-vdW, BEEF-vdW (35 atoms): 770 s on 32 vCPUs (Intel Xeon).", "single points of a molecule in VASP, in r²SCAN+rVV10 (35 atoms): 726 s on 32 vCPUs (AMD EPYC).", "rev-vdW-DF2 relaxation of a molecule in VASP, with the learned potential PET-MAD-S choosing the steps (2 atoms): 160 s on 8 vCPUs (AMD EPYC).", "single points of a molecule in VASP, in rev-vdW-DF2, optB88-vdW, BEEF-vdW (2 atoms): 206 s on 8 vCPUs (AMD EPYC).", "single points of a molecule in VASP, in r²SCAN+rVV10 (2 atoms): 183 s on 8 vCPUs (AMD EPYC).", "search over packings with the learned potential PET-MAD-S and D3, 3 runs (54 to 62 atoms): 416 to 485 s each on 16 vCPUs (AMD EPYC).", "rev-vdW-DF2 relaxation in VASP, with the learned potential PET-MAD-S choosing the steps, 9 runs (54 to 62 atoms): 2,074 to 5,249 s each on 32 vCPUs (AMD EPYC, Intel Xeon).", "rev-vdW-DF2 relaxation in VASP, with the learned potential PET-MAD-S choosing the steps, 7 runs (20 to 28 atoms): 790 to 1,869 s each on 16 vCPUs (AMD EPYC).", "single points in VASP, in rev-vdW-DF2, optB88-vdW, BEEF-vdW, 4 runs (54 to 62 atoms): 1,989 to 3,803 s each on 32 vCPUs (AMD EPYC, Intel Xeon).", "single points in VASP, in r²SCAN+rVV10, 6 runs (20 to 62 atoms): 1,169 to 3,094 s each on 32 vCPUs (AMD EPYC).", "single points in VASP, in rev-vdW-DF2, with spin, 3 runs (54 to 62 atoms): 849 to 979 s each on 32 vCPUs (AMD EPYC).", "single points in VASP, in rev-vdW-DF2, optB88-vdW, BEEF-vdW, 4 runs (20 to 28 atoms): 1,850 to 3,176 s each on 16 vCPUs (AMD EPYC, Intel Xeon)."]}